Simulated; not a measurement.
{"material": "Pm-3m MgPd(110) on R3c BiFeO₃(11-20)", "family": "metals on semiconductors and insulators", "design": {"substrate": "BiFeO3", "film": "MgPd", "fit": 1}, "method": "One abrupt interface between two stoichiometric slabs in vacuum, at 0 K, with the film strained to the substrate. Indices are on the axes of each space group's standard setting. Each crystal was relaxed beforehand in r²SCAN+rVV10 in VASP. The learned potential PET-MAD ranked its faces and endings, and with D3 chose the arrangement, and but for magnetic metals and some other magnets set the film's thinning and inner displacements and each slab's far face, which DFT holds as they are. r²SCAN+rVV10 in our DFT code (PAW, 480 eV, dipole correction) relaxed up to 6 Å on each side of the interface, and the same atoms of each slab alone, for up to three pairs of endings. The values are those of the pair with the highest work of separation less the cost of its two cuts, which is the potential's less what the bare slabs gain in DFT. Band edges are those of the unstrained bulk crystals in HSE06, plus any spin–orbit shift from r²SCAN in VASP, lined up by the atoms' potentials in each slab's middle, and followed to the interface along any field there.", "check_against_measurements": {"summary": "The barriers were compared with published measurements on 249 pairs, whatever face was measured and with a pair's two barriers related by its measured gap, and were 0.45 eV off for electrons and 0.53 for holes (root mean square), with the largest misses on wide gaps. Their differences between two substrates under one metal beat predicting none, though for electrons only narrowly without the gaps of over 5 eV, but those between two metals on one substrate didn't: they were 0.44 eV off against 0.38, though 70% of those measured at 0.2 eV or more had the right sign. The works were compared with those of 62 pairs, mostly from liquid drops on ceramics or glass and then raised by 28% (the median by which the solid metals' calculated surface energies exceed their liquids' measured surface tensions), and were 0.76 J/m² too high on average, most of all on nitrides, SiC and diamond, and their differences were worse than predicting none (1.04 against 0.54 J/m²). The dipole is unchecked. Where two metals' barriers were calculated to differ by 0.65 eV or more, the measured difference was typically a third of that, so a ranking of metals is the calculation's, and may not hold in real contacts. The 25 electron barriers that were calculated at 0.6 eV or less, with 1.5 eV or more for holes, were 0.5 eV too low on average. About a fifth of the library was added after this comparison: most of its magnets, ordered alloys and semimetals, every crystal of over 24 atoms, and those with Pr, Nd or a noble gas. Eleven electron barriers with those metals, seven of them Cr's, were then 0.77 eV off, or 0.43 without Cr on BN, which was 2.2 eV too low. Three more were stopped unfinished.", "properties": {"electron barrier": {"bar": "missed, with an error in a change of substrate of 0.63 eV, against a bar of 0.40 and 1.31 for predicting no change", "least_change_taken_as_resolved": "0.65 eV"}, "hole barrier": {"bar": "missed, with an error in a change of substrate of 0.80 eV, against a bar of 0.40 and 1.71 for predicting no change", "least_change_taken_as_resolved": "0.8 eV"}}, "failed": {"a barrier's change between two metals on one substrate": "an error of 0.44 eV, against a bar of 0.40 and 0.38 for predicting no change", "work of separation": "an error in a change of 1.04 J/m², against a bar of 0.45 and 0.54 for predicting no change"}}, "known_limit": "Against measurements of liquid metals on crystals with a gap, this method's works of separation did worse than predicting no change. They are those of ideal, clean faces, and can be many times the measured ones, above all on diamond, SiC and nitrides. Our DFT code often warns that a k-mesh, which is shifted off Γ, lacks the crystal's symmetry. For 107 bulk crystals with that warning, the HSE06 gaps were within 0.1 eV of VASP's. Its effect on the slabs is untested.", "warnings": ["HSE06 can miss a magnet's gap by over 1 eV. It makes those of iron(III)'s and chromium(III)'s oxides too wide, and those of manganese(II)'s compounds too narrow.", "Nothing tests how far the two crystals would react in time, or whether this interface could be grown. Other faces, endings or oxygen contents can give very different values."], "caution": "Some of these results are doubtful; see the notes after them.", "substrate": {"formula": "BiFeO3", "space_group": "R3c", "lattice_lengths_A": [5.558, 5.558, 13.717], "face": "(11-20)", "cells_in_the_ending": 1, "outer_planes_before_relaxing": "O, O at 0.4 Å, O at 1.3 Å, Bi₂Fe₂ at 1.7 Å (the cut goes through a plane of O₂, and leaves it partly filled, with O)", "on_the_relaxed_bare_face": "each element's outermost atom lies at a depth of 0.0 Å for O, 0.9 Å for Bi and 1.2 Å for Fe", "space_group_note": "The group is that without the spins. The cell was relaxed in a magnetic order of lower symmetry.", "hse06_gap_eV": 3.38, "r2scan_rvv10_gap_without_spin_orbit_coupling_eV": 1.89, "spin_orbit_coupling_included": false, "bare_ionisation_energy_eV": 7.25, "bare_electron_affinity_eV": 3.87}, "film": {"formula": "MgPd", "space_group": "Pm-3m", "lattice_lengths_A": [3.142, 3.142, 3.142], "face": "(110)", "cells_in_the_ending": 1, "outer_planes_before_relaxing": "MgPd, MgPd at 2.2 Å", "on_the_relaxed_bare_face": "each element's outermost atom lies at a depth of 0.0 Å for Mg and 0.3 Å for Pd", "note": "The lattice lengths are the unstrained crystal's, and the bare levels the strained film's.", "bare_work_function_eV": 4.08}, "fit": "3 cells of MgPd(110) on 1 of BiFeO₃(11-20), with [1-11] along [1-10-1], in 44.0 Å² and 106 atoms; the film is strained by +2.9% and +2.1% in the plane and −1.9% along its normal", "values": {"electron_barrier_eV": 0.89, "hole_barrier_eV": 2.49, "work_of_separation_J_per_m2": 2.0, "shortest_distance_across_A": 1.94, "interface_dipole_eV": -0.68}, "standard_errors": {"work_of_separation_J_per_m2": 0.03, "electron_barrier_eV": 0.01, "hole_barrier_eV": 0.01, "interface_dipole_eV": 0.01, "shortest_distance_across_A": 0.01}, "definitions": {"electron_barrier_eV": "The substrate's conduction edge less the Fermi level.", "hole_barrier_eV": "The Fermi level less the substrate's valence edge.", "work_of_separation_J_per_m2": "The energy to part the interface into two relaxed slabs, with the film still strained.", "shortest_distance_across_A": "The shortest distance between an atom of the substrate and one of the film.", "interface_dipole_eV": "How far joining raises the film's levels against the substrate's, from where a common vacuum level puts them.", "standard_errors": "Rough allowances for tied endings, a field in a slab, charge in r²SCAN's bands or a semimetal's gap on the k-mesh. They aren't statistical, and leave out the method's own error."}, "search": ["the learned potential PET-MAD, with D3's dispersion, relaxed 30 placings of 3 pairs of endings, and has a work of separation of 2.07 J/m² for this one", "BiFeO₃ ends, before relaxing and in one cell of its face, in O, O at 0.4 Å, O at 1.3 Å, Bi₂Fe₂ at 1.7 Å (the cut goes through a plane of O₂, and leaves it partly filled, with O)", "MgPd ends, before relaxing and in one cell of its face, in MgPd, MgPd at 2.2 Å", "the potential has no spin, and was given Ga in place of Fe"], "other_endings": ["in the same DFT with BiFeO₃ ending in O₂, O at 0.9 Å, Bi₂Fe₂ at 1.3 Å, O at 1.7 Å (the cut goes through a plane of O₃, and leaves it partly filled, with O₂), which ranks 0.02 J/m² behind: electron barrier 0.92 eV, hole barrier 2.46 eV, dipole −0.66 eV and work of separation 1.95 J/m², with a bare ionisation energy of 7.19 eV for BiFeO₃ and Mg–O nearest across (its joined cell's furthest atom, of O, moved 0.57 Å)", "in the same DFT with BiFeO₃ ending in O, O at 0.4 Å, O at 1.1 Å, Bi₂Fe₂ at 1.5 Å (the cut goes through a plane of O₃, and leaves it partly filled, with O), which ranks 0.05 J/m² behind: electron barrier 0.91 eV, hole barrier 2.47 eV, dipole −0.66 eV and work of separation 1.95 J/m², with a bare ionisation energy of 7.21 eV for BiFeO₃ and Mg–O nearest across (its joined cell's furthest atom, of O, moved 2.63 Å; less sure, for a rearranged joined cell, a rearranged bare slab and the start of a reaction or of mixing)", "another pair of endings ties with the first, in this ranking or in the potential's alone, so its values could have come first"], "bonding": "shortest distance across 1.94 Å (Mg–O, the film's atom first); contacts within 1.17 times their covalent radii and 0.7 Å of both atoms' shortest: Mg–O 11.4 per nm² at 1.94–2.08 Å, Pd–O 2.3 per nm² at 2.23 Å, Pd–Bi 4.5 per nm² at 2.65–2.91 Å, Pd–Fe 2.3 per nm² at 2.98 Å", "magnetism": ["bulk BiFeO₃ is antiferromagnetic, with 4.0 µB on Fe, which came lowest from 6 collinear starts in VASP's r²SCAN before it was relaxed, by 89 meV for each magnetic atom; longer and non-collinear orders weren't tried, and the real crystal's may differ", "in our DFT code's spheres, which differ from VASP's, its magnetic atoms nearest the interface have 3.5 to 3.6 µB on Fe, against 3.5 to 3.6 µB on Fe at the bare face; inside the slab they have 3.7 µB on Fe", "BiFeO₃'s cells are counted as magnetic ones, and its slab's moments needn't cancel", "BiFeO₃'s edges leave out spin–orbit coupling", "with spins started as in the bulk, the joined cell has −0.1 µB, and its parts 0.0"], "moments_of_the_structures_atoms_bohr_magnetons": [0.14, -0.21, -0.03, 0.0, -0.0, 3.6, -3.48, 0.12, 0.01, 0.09, -0.07, -0.07, -0.06, 0.0, 0.0, 3.72, -3.72, 0.06, 0.08, 0.07, -0.09, -0.07, -0.06, 0.0, 0.0, 3.72, -3.74, 0.06, 0.06, 0.07, -0.06, -0.06, -0.06, -0.0, 0.0, 3.74, -3.74, 0.06, 0.07, 0.07, -0.06, -0.06, -0.06, -0.0, 0.0, 3.71, -3.71, 0.06, 0.06, 0.08, -0.06, -0.07, -0.05, -0.0, 0.0, 3.68, -3.73, 0.07, 0.06, 0.01, -0.12, -0.06, -0.07, 0.01, 0.0, 3.58, -3.54, 0.04, 0.12, -0.13, 0.0, -0.0, -0.0, -0.0, 0.0, 0.0, -0.0, -0.0, -0.0, 0.01, 0.0, 0.01, -0.0, -0.0, -0.0, -0.0, -0.0, -0.0, -0.0, -0.0, 0.0, 0.0, -0.0, -0.01, -0.0, -0.0, -0.0, -0.0, -0.0, 0.0, -0.0, -0.0, 0.0, 0.0, 0.0, 0.01], "structure": {"cell_A": [[5.586, 0.0, 0.0], [0.056, 7.88, 0.0], [0.0, 0.0, 44.8]], "symbols": "O O O Bi Bi Fe Fe O O O O O O Bi Bi Fe Fe O O O O O O Bi Bi Fe Fe O O O O O O Bi Bi Fe Fe O O O O O O Bi Bi Fe Fe O O O O O O Bi Bi Fe Fe O O O O O O Bi Bi Fe Fe O O O Mg Pd Mg Pd Mg Pd Mg Pd Mg Pd Mg Pd Mg Pd Mg Pd Mg Pd Mg Pd Mg Pd Mg Pd Mg Pd Mg Pd Mg Pd Mg Pd Mg Pd Mg Pd", "substrate_atoms": 70, "positions_from_the_learned_potential_A": [[4.06, 2.03, 6.84], [4.91, 6.39, 6.68], [0.68, 3.94, 7.32], [2.9, 3.82, 7.79], [3.66, 0.0, 7.56], [0.04, 2.31, 7.99], [0.36, 5.73, 7.99], [0.05, 0.49, 8.33], [2.01, 5.81, 8.92], [4.42, 2.89, 9.32], [1.8, 2.57, 9.21], [4.82, 5.99, 9.54], [3.38, 0.29, 10.22], [5.58, 0.07, 10.66], [5.56, 4.09, 10.79], [3.05, 6.15, 10.55], [3.07, 2.18, 10.61], [3.35, 4.31, 11.12], [4.87, 2.12, 11.8], [1.76, 6.57, 11.92], [4.55, 6.59, 12.14], [2.11, 2.11, 12.29], [0.61, 4.24, 13.03], [2.86, 3.97, 13.41], [2.83, 0.03, 13.41], [0.33, 2.19, 13.41], [0.36, 6.13, 13.41], [0.58, 0.3, 13.8], [2.14, 6.05, 14.54], [4.52, 2.65, 14.68], [1.73, 2.65, 14.92], [4.93, 6.05, 15.07], [3.37, 0.3, 15.81], [0.04, 0.03, 16.19], [0.07, 3.97, 16.19], [3.15, 6.13, 16.19], [3.13, 2.19, 16.19], [3.4, 4.24, 16.58], [4.9, 2.11, 17.32], [1.76, 6.59, 17.46], [4.55, 6.59, 17.7], [2.11, 2.11, 17.85], [0.61, 4.24, 18.59], [2.86, 3.97, 18.97], [2.83, 0.03, 18.97], [0.33, 2.19, 18.97], [0.36, 6.13, 18.97], [0.58, 0.3, 19.36], [2.14, 6.05, 20.1], [4.56, 2.55, 20.25], [1.73, 2.58, 20.5], [4.88, 6.11, 20.55], [3.37, 0.33, 21.46], [5.58, 0.11, 21.61], [0.07, 3.96, 21.61], [3.18, 6.09, 21.73], [3.13, 2.26, 21.81], [3.44, 4.21, 21.96], [4.95, 2.1, 22.81], [1.88, 6.53, 23.21], [4.57, 6.57, 23.12], [2.22, 2.07, 23.53], [0.74, 4.14, 24.04], [2.95, 4.11, 24.9], [2.92, 0.14, 24.45], [0.37, 2.22, 24.41], [0.33, 5.96, 24.21], [0.79, 0.43, 25.03], [4.7, 2.72, 25.74], [5.35, 5.96, 25.94], [5.43, 0.49, 38.12], [4.52, 3.12, 37.92], [3.58, 1.8, 35.87], [0.79, 1.8, 35.9], [5.43, 0.48, 33.73], [4.52, 3.11, 33.73], [3.54, 1.78, 31.52], [0.74, 1.77, 31.58], [5.29, 0.51, 29.36], [4.55, 3.2, 29.43], [3.68, 1.89, 27.23], [1.01, 1.97, 27.41], [1.73, 3.12, 38.12], [0.81, 5.74, 37.92], [5.46, 4.42, 35.87], [2.67, 4.42, 35.9], [1.73, 3.11, 33.73], [0.82, 5.74, 33.73], [5.48, 4.46, 31.58], [2.7, 4.45, 31.6], [1.72, 3.12, 29.54], [0.79, 5.78, 29.4], [5.36, 4.32, 26.99], [2.44, 4.47, 27.47], [3.61, 5.74, 38.12], [2.64, 0.49, 37.92], [1.76, 7.05, 35.87], [4.55, 7.05, 35.9], [3.61, 5.74, 33.73], [2.64, 0.48, 33.73], [1.74, 7.07, 31.54], [4.53, 7.07, 31.58], [3.61, 5.78, 29.43], [2.47, 0.44, 29.27], [0.92, 7.27, 26.84], [3.61, 7.03, 27.07]], "relaxed_positions_A": [[4.06, 2.03, 6.84], [4.91, 6.39, 6.68], [0.68, 3.94, 7.32], [2.9, 3.82, 7.79], [3.66, 0.0, 7.56], [0.04, 2.31, 7.99], [0.36, 5.73, 7.99], [0.05, 0.49, 8.33], [2.01, 5.81, 8.92], [4.42, 2.89, 9.32], [1.8, 2.57, 9.21], [4.82, 5.99, 9.54], [3.38, 0.29, 10.22], [5.58, 0.07, 10.66], [5.56, 4.09, 10.79], [3.05, 6.15, 10.55], [3.07, 2.18, 10.61], [3.35, 4.31, 11.12], [4.87, 2.12, 11.8], [1.76, 6.57, 11.92], [4.55, 6.59, 12.14], [2.11, 2.11, 12.29], [0.61, 4.24, 13.03], [2.86, 3.97, 13.41], [2.83, 0.03, 13.41], [0.33, 2.19, 13.41], [0.36, 6.13, 13.41], [0.58, 0.3, 13.8], [2.14, 6.05, 14.54], [4.52, 2.65, 14.68], [1.73, 2.65, 14.92], [4.93, 6.05, 15.07], [3.37, 0.3, 15.81], [0.04, 0.03, 16.19], [0.07, 3.97, 16.19], [3.15, 6.13, 16.19], [3.13, 2.19, 16.19], [3.4, 4.24, 16.58], [4.9, 2.11, 17.32], [1.76, 6.59, 17.46], [4.55, 6.59, 17.7], [2.11, 2.11, 17.85], [0.61, 4.24, 18.59], [2.86, 3.97, 18.97], [2.83, 0.03, 18.97], [0.33, 2.19, 18.97], [0.36, 6.13, 18.97], [0.58, 0.3, 19.36], [2.14, 6.05, 20.1], [4.53, 2.61, 20.23], [1.73, 2.63, 20.5], [4.91, 6.07, 20.58], [3.41, 0.33, 21.36], [5.6, 0.11, 21.64], [0.07, 3.97, 21.7], [3.19, 6.1, 21.75], [3.13, 2.26, 21.8], [3.43, 4.23, 22.03], [4.99, 2.08, 22.83], [1.9, 6.6, 23.17], [4.6, 6.63, 23.17], [2.21, 2.0, 23.51], [0.69, 4.2, 24.06], [2.86, 4.06, 24.9], [2.94, 0.11, 24.49], [0.41, 2.2, 24.5], [0.38, 6.1, 24.32], [0.82, 0.29, 25.09], [4.69, 2.72, 25.82], [5.24, 5.97, 26.04], [5.41, 0.49, 38.18], [4.5, 3.12, 37.97], [3.56, 1.8, 35.92], [0.77, 1.8, 35.95], [5.42, 0.49, 33.78], [4.5, 3.11, 33.78], [3.52, 1.78, 31.56], [0.72, 1.79, 31.62], [5.28, 0.51, 29.39], [4.55, 3.2, 29.46], [3.65, 1.9, 27.28], [1.01, 1.96, 27.41], [1.71, 3.12, 38.18], [0.79, 5.75, 37.97], [5.44, 4.43, 35.92], [2.65, 4.43, 35.95], [1.71, 3.11, 33.78], [0.8, 5.74, 33.78], [5.46, 4.46, 31.62], [2.68, 4.44, 31.64], [1.72, 3.12, 29.55], [0.76, 5.77, 29.44], [5.32, 4.3, 27.01], [2.4, 4.51, 27.46], [3.59, 5.75, 38.18], [2.62, 0.49, 37.97], [1.74, 7.05, 35.92], [4.53, 7.05, 35.95], [3.59, 5.74, 33.78], [2.62, 0.49, 33.78], [1.71, 7.07, 31.59], [4.51, 7.07, 31.61], [3.59, 5.77, 29.46], [2.44, 0.45, 29.33], [0.96, 7.19, 26.92], [3.66, 7.07, 27.17]], "largest_force_eV_per_A": 0.073}, "notes_on_the_results": {"warnings": ["BiFeO₃'s bare levels, and so the dipole, are those of its partly filled plane, and may be far from a real surface's. So may the line-up, where the crystals hardly bond."]}, "run_times": ["structure search with the learned potential PET-MAD and D3 (106 atoms): 667 s on 16 vCPUs (AMD EPYC).", "r²SCAN+rVV10 potentials and edges of a bulk crystal in our DFT code (10 atoms): 40 s on 16 vCPUs (AMD EPYC).", "HSE06 band edges of a bulk crystal in our DFT code (10 atoms): 28 s on 16 vCPUs (AMD EPYC).", "r²SCAN+rVV10 relaxation of a slab in our DFT code, 7 runs (36 to 106 atoms): 73 to 2,754 s each on 16 vCPUs (AMD EPYC, Intel Xeon).", "r²SCAN+rVV10 single point of a slab in our DFT code, 7 runs (36 to 106 atoms): 45 to 472 s each on 16 vCPUs (AMD EPYC, Intel Xeon)."]}